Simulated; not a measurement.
{"reaction": "Ru(cymene)(tmm) + F → Ru(cyclo[C(CH(CH3)2)CHCHC(CH2)CHCH])(tmm) + HF", "what": "Abstraction in the gas: F takes H from C.", "abbreviations": {"tmm": "trimethylenemethane, C4H6", "cymene": "p-cymene, C10H14"}, "about": "One reaction of two uncharged molecules in the gas. The first is a precursor for atomic layer or chemical vapour deposition, a fragment of one or the product of its earlier exchanges, and the other a co-reactant, etchant, by-product or radical that it may meet. Such reactions run where doses overlap, and are only analogues of those on a surface. The reaction was listed by rule, so the same pair may react faster in another way, and its molecules may never have been made. Each is taken as a monomer, though some, such as BH3 and many of Al's, dimerise. Formulas show which atoms are joined, and no multiple bonds.", "method": {"program": "PySCF 2.15.1, in Gaussian basis sets with density fitting. Elements beyond Kr have scalar-relativistic core potentials, and lighter ones no relativity.", "search": "The learned potential OrbMol-v2 searched each molecule's shapes, conformers and spins. It sought the path from random guesses with the bonds half made, and by drawing the free molecules together, and followed each saddle down on both sides. Isomers of one complex are taken to interconvert freely.", "structures": "The lowest few forms of each molecule and the lowest path's saddles were relaxed in ωB97X-D3(BJ), in def2-TZVP with def2-SVP on C and H. So were that path's intermediates, and the reactants' complex and the deepest one where the potential binds them by over 34 kJ/mol, in one whole spin. That functional also gave the harmonic vibrations (by finite differences), the dipoles, the Mayer bond orders and the Hirshfeld charges, whose free atoms are spherical, spin-restricted Hartree–Fock ones.", "energies": "Single points on those structures in def2-TZVPD, with no counterpoise correction. ωB97M-V is the main method, and each molecule has the spin that is lowest in it. Open shells are unrestricted, and so is a singlet saddle, pair's complex or molecule with a partly filled d shell, where ωB97X-D3(BJ) finds that lower. Those states were tested for stability only in that functional, from which the others start. The d⁰ molecules of Cr, Ru and Os were tested too, unless a doubt says otherwise, but are taken as open shells only where all four functionals prefer that by 8 kJ/mol or more, since exact exchange favours it. Other singlet molecules are restricted and untested. r²SCAN has no exact exchange, and usually puts barriers too low. Spin–orbit coupling is left out, but for the levels of free O, OH and halogen atoms, which are from separate first-order PBE0 runs in our DFT code.", "thermal_terms": "Ideal gases at 1 bar, of rigid rotors with unscaled harmonic vibrations, each in one conformer. The entropy of modes under about 100 cm⁻¹ is damped by Grimme's formula. All the methods share these terms.", "rates": "Transition-state theory from the free reactants over each saddle, with Eckart's tunnelling. That is in series with their meeting, as hard spheres 5 Å across, and with the products' parting, by detailed balance with such a meeting (or for a single product, with its falling apart at kT/h). They're forward rates, in the limit of high pressure, with any complex in a steady state. An error of 10 kJ/mol changes one eightfold at 300 °C. The shared entropies' error can be tenfold too, and isn't in the spread."}, "known_errors": ["Against measurements on small molecules, ωB97M-V missed three of our five marks. Its reaction enthalpies are off by 7 kJ/mol on average (8%) in 27 cases with no transition metal, which passed, and by 20 (24%) in 14 with one, which missed. Its 16 rates of abstraction are off threefold on average, which passed. Its 12 other rates are off twentyfold, and their changes between like cases by 106%, which missed. The worst are its only two of transition metals: Ti(NMe2)4 with NH3 is ten million times too slow, for no known reason, and Fe(CO)4 with H2, which changes spin, 20,000 times too fast. Its 20 activation energies are off by 7 kJ/mol (42%), which missed. In that order CCSD(T), which lacks that Ti case, is off by 6%, 16%, elevenfold, eightfold and 21%. Four more cases have no calculated rate. Nearly all the rates are of silanes and germanes, and none is of Mo, W, Ru, Rh or Ir, nor of an exchange between centres, a silylation, an addition to an oxo or a transfer of O.", "In 47 random cases with a rate, most of them small, a separate search from other random starts gave one over ten times higher in 1 (2%), by 300,000 times, and over ten times lower in 2.", "DFT refines only the potential's lowest saddle for a stage, unless that fails. "], "molecules": {"Ru(cymene)(tmm)": {"spin": "singlet", "reacting_bonds": ["C–H 1.10 Å, order 0.96"], "charges_e": ["Ru +0.34", "C -0.10"], "dipole_D": 2.53, "symmetry_number": 1}, "F": {"spin": "doublet", "dipole_D": 0.0, "symmetry_number": 1}, "Ru(cyclo[C(CH(CH3)2)CHCHC(CH2)CHCH])(tmm)": {"spin": "doublet", "charges_e": ["Ru +0.35"], "dipole_D": 2.05, "symmetry_number": 1}, "HF": {"spin": "singlet", "reacting_bonds": ["F–H 0.93 Å, order 0.97"], "charges_e": ["F -0.22"], "dipole_D": 1.9, "symmetry_number": 1}}, "reaction_enthalpy_at_298_K_kJ_mol": {"ωB97M-V": -175.8, "PW6B95-D3(BJ)": -185.7, "PBE0-D3(BJ)": -182.5, "r²SCAN-D4": -198.7, "range": "22.9 kJ/mol, 12% of their mean size", "signs": "agree"}, "of_which_zero_point_kJ_mol": -10.7, "reaction_entropy_at_298_K_J_mol_K": 11.1, "ωB97M-V_reaction_free_energy_at_1_bar_kJ_mol": {"100 °C": -180.1, "200 °C": -181.6, "300 °C": -183.2, "400 °C": -184.9}, "paths": [{"whole_spin": "doublet", "tries": 224, "path": "The lowest found. A lower one may exist.", "stages": [{"saddle_between": "the reactants' complex and the products' complex, by descents on the potential, whose saddle is like this one", "imaginary_mode_cm-1": "1257i", "enthalpy_over_the_free_reactants_at_298_K_kJ_mol": {"ωB97M-V": -158.3, "PW6B95-D3(BJ)": -166.3, "PBE0-D3(BJ)": -162.1, "r²SCAN-D4": -191.6, "range": "33.3 kJ/mol, 20% of their mean size", "signs": "agree"}, "of_which_zero_point_kJ_mol": -8.9, "entropy_at_298_K_J_mol_K": -137.7, "parting": ["C–H 1.36 Å, order 0.53"], "forming": ["F–H 1.18 Å, order 0.42"], "other_bonds_between_the_two": ["Ru–F 2.70 Å, order 0.19"], "charge_on_the_first_reactants_atoms_e": 0.33, "spin_on_them": 0.92, "structure_Å": "Ru 0.00 0.00 0.00; C -0.57 -0.74 -1.94; H -1.28 -0.05 -2.42; H -0.81 -1.81 -2.00; C 0.81 -0.36 -1.82; C 1.49 -1.22 -0.89; H 1.26 -2.29 -0.90; H 2.52 -0.96 -0.59; C 1.10 1.02 -1.54; H 0.48 1.80 -1.98; H 2.13 1.29 -1.29; C -2.34 2.23 1.32; H -3.41 2.00 1.44; H -2.05 3.22 1.69; H -2.07 2.16 -0.01; C -1.44 1.17 1.63; C -1.79 -0.21 1.40; H -2.81 -0.44 1.09; C -0.90 -1.27 1.67; H -1.25 -2.30 1.55; C 0.45 -1.02 2.02; C 1.43 -2.12 2.37; H 2.38 -1.88 1.85; C 1.71 -2.10 3.88; H 2.08 -1.12 4.21; H 2.45 -2.86 4.15; H 0.78 -2.31 4.44; C 0.99 -3.52 1.93; H 0.11 -3.86 2.50; H 1.80 -4.25 2.11; H 0.74 -3.55 0.86; C 0.88 0.33 2.04; H 1.93 0.56 2.22; C -0.03 1.39 1.79; H 0.34 2.42 1.79; F -1.65 1.84 -1.07"}], "lowest_complexes_found": [{"what": "the reactants' complex", "enthalpy_over_the_free_reactants_at_298_K_kJ_mol": {"ωB97M-V": -220.0, "PW6B95-D3(BJ)": -224.2, "PBE0-D3(BJ)": -207.6, "r²SCAN-D4": -237.7, "range": "30.1 kJ/mol, 14% of their mean size", "signs": "agree"}, "entropy_at_298_K_J_mol_K": -115.9, "parting": ["C–H 1.10 Å, order 0.94"], "forming": ["F–H 2.43 Å, order 0.02"], "other_bonds_between_the_two": ["Ru–F 2.02 Å, order 0.54"], "charge_on_the_first_reactants_atoms_e": 0.4, "spin_on_them": 0.93}]}], "rates": {"°C": [100, 200, 300, 400], "log10_rate_constant_cm3_per_molecule_and_s": {"ωB97M-V": [-9.3, -9.2, -9.2, -9.2], "PW6B95-D3(BJ)": [-9.3, -9.2, -9.2, -9.2], "PBE0-D3(BJ)": [-9.3, -9.2, -9.2, -9.2], "r²SCAN-D4": [-9.3, -9.2, -9.2, -9.2], "range": [0.0, 0.0, 0.0, 0.0]}, "ωB97M-V_log10_chance_per_collision": [0.0, 0.0, 0.0, 0.0], "ωB97M-V_limited_at_300_°C_by": "the reactants' meeting, so this is only a ceiling, and the need to line up can make the real rate far lower", "ωB97M-V_tunnelling_factor_at_the_highest_saddle": [1.0, 1.0, 1.0, 1.0]}, "doubts": ["Some of these results are doubtful; see the notes after them."], "notes_on_the_results": {"doubts": ["Its highest saddle lies below the free reactants in electronic energy, where transition-state theory overstates the rate. No barrier was sought on the way into the complex before it."]}, "run_times": ["search over shapes, conformers and spins, with the learned potential OrbMol-v2, 2 runs (34 to 35 atoms): 270 to 323 s each on 16 vCPUs (AMD EPYC).", "ωB97X-D3(BJ) relaxations and vibrations, and single points in four functionals, in PySCF, 2 runs (34 to 35 atoms): 7,254 to 8,471 s each on 16 vCPUs (AMD EPYC).", "ωB97X-D3(BJ) relaxations and vibrations, and single points in four functionals, in PySCF, 2 runs (1 to 2 atoms): 7 to 10 s each on 4 vCPUs (AMD EPYC, Intel Xeon).", "search over shapes, conformers and spins, with the learned potential OrbMol-v2 (2 atoms): 12 s on 4 vCPUs (AMD EPYC).", "search for a reaction's path, with the learned potential OrbMol-v2, 2 runs (36 atoms): 2,328 to 2,976 s each on 16 vCPUs (AMD EPYC).", "ωB97X-D3(BJ) saddle search and vibrations, and single points in four functionals, in PySCF (36 atoms): 9,732 s on 16 vCPUs (AMD EPYC).", "ωB97X-D3(BJ) relaxation of a complex, its vibrations, and single points in four functionals, in PySCF (36 atoms): 9,808 s on 16 vCPUs (AMD EPYC)."]}